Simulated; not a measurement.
{"formula": "Fr3InS3", "space_group": "C2/m", "property": "relaxed structure and formation energy", "method": {"name": "r²SCAN+rVV10", "program": "dft", "known_error": "On compounds with a large volume per atom in our tests, it missed measured formation enthalpies by 0.06 eV per atom and volumes by 1.7% on average."}, "notes": ["The values with spin–orbit coupling rest on a further run, with no atom moved. All the others leave it out.", "The hull is built from a list of measured and predicted phases of these elements, in the same method. Most of those were relaxed by a learned potential and then loosely by DFT, which in a few left the potential's cell as it was.", "A label such as Fr1 counts that element's sites, in the structure's order.", "The formation energy is relative to bcc Fr (a calculated form, as the solid has never been made), fcc In and orthorhombic S₈.", "Rough estimates, from structures that learned potentials relaxed, put some other structures of this formula higher, and DFT didn't calculate them.", "Nearly all the compounds of Fr from which the hull is built are copies of like elements' compounds, so a missing competing phase is likelier than usual.", "Francium has no stable isotope, so this crystal is radioactive.", "The gap in r²SCAN+rVV10 is typically 20 to 30% too narrow, by our tests."], "values": {"formation_energy_eV_per_atom": -1.258, "energy_above_hull_meV_per_atom": 0, "band_gap_eV": 2.47, "gap_is_direct": true, "least_direct_gap_eV": 2.47, "density_g_per_cm3": 5.46, "volume_Å3_per_atom": 38.23, "magnetic_order": "none", "formation_energy_with_spin_orbit_eV_per_atom": -1.261, "band_gap_with_spin_orbit_eV": 2.46, "least_direct_gap_with_spin_orbit_eV": 2.46, "dimensions_of_bonding": 3, "is_polar": false, "nearest_neighbours_Å": {"In–S": 2.43, "Fr–S": 3.44}, "neighbours": {"Fr1": "6 S (2 at 3.44, 2 at 3.70 and 2 at 3.73 Å)", "Fr2": "6 S (2 at 3.54, 2 at 3.69 and 2 at 4.04 Å) and 2 In at 4.02 Å", "Fr3": "5 S (1 at 3.44, 2 at 3.58 and 2 at 3.65 Å)", "In": "4 S (2 at 2.43, 1 at 2.53 and 1 at 2.55 Å) [InS₄ tetrahedron, angles 92 to 115°]", "S1": "2 In at 2.53 and 2.55 Å (88° apart) and 5 Fr (1 at 3.44, 2 at 3.73 and 2 at 4.04 Å)", "S2": "1 In at 2.43 Å and 6 Fr at 3.44 to 3.70 Å"}, "shortest_distances_of_other_pairs_Å": {"In–In": 3.54, "Fr–Fr": 3.78}, "lowest_mixture_of_other_formulas": [{"formula": "Fr4In2S5", "space_group": "P-1", "share_of_atoms": 0.786, "formation_energy_eV_per_atom": -1.227, "structure_is_by_analogy": true}, {"formula": "Fr2S", "space_group": "Pnma", "share_of_atoms": 0.214, "formation_energy_eV_per_atom": -1.187, "structure_is_by_analogy": true}], "energy_above_that_mixture_meV_per_atom": -39}, "structure": {"cell": {"a": 9.426, "b": 13.787, "c": 8.507, "beta": 104.45}, "sites": [["Fr", "4g", 0, 0.1731, 0], ["Fr", "4h", 0, 0.2615, 0.5], ["Fr", "4i", 0.3838, 0, 0.1519], ["In", "4i", 0.166, 0, 0.6531], ["S", "4i", 0.104, 0, 0.3461], ["S", "8j", 0.2092, 0.3551, 0.2193]], "relaxed_in": "r²SCAN+rVV10", "before_relaxation": {"source": "a guess, made by putting other elements into another crystal's structure, with its cell estimated from like compounds, by learned potentials and a fit to DFT's volumes", "space_group": "C2/m", "cell": {"a": 9.511, "b": 14.396, "c": 8.366, "beta": 103.15}, "sites": [["Fr", "4g", 0, 0.1781, 0], ["Fr", "4h", 0, 0.2494, 0.5], ["Fr", "4i", 0.3859, 0, 0.1539], ["In", "4i", 0.1709, 0, 0.6502], ["S", "4i", 0.0972, 0, 0.3327], ["S", "8j", 0.2037, 0.3578, 0.2243]]}}, "notes_on_the_results": {"notes": ["DFT reaches this structure both by itself and after a learned potential has taken the relaxation's first steps. No distortion of lower symmetry was looked for, except any that an order of spins or orbitals brings, so the crystal may be unstable against one.", "Through its 4 S, In shares an edge with 1 In. That count leaves out Fr.", "The relaxed crystal is itself among the listed phases, one built by analogy with a form of Rb₃InS₃.", "No moments survive from a start with parallel spins.", "The band gap is direct, at Γ."]}, "run_times": {"relaxation_and_ground_state": ["The learned potential PET-MAD, first guess at the structure, which DFT may not use (14 atoms): 14 s on 4 vCPUs (AMD EPYC).", "r²SCAN+rVV10 single point, 3 runs (14 atoms, 16 k-points): from 45 s to 1.8 min (spin-polarised) on 4 vCPUs (Intel Xeon), summing to 4.3 min.", "r²SCAN+rVV10 relaxation, 4 runs (14 atoms): from 47 s (18 k-points, 4 steps) to 3.4 min (16 k-points, 12 steps) on 16 vCPUs (Intel Xeon), summing to 6.9 min.", "r²SCAN+rVV10 single point with band energies (14 atoms, 24 k-points, bands at 75 k-points): 32 s on 16 vCPUs (Intel Xeon).", "r²SCAN+rVV10 single point with band energies (14 atoms, 24 k-points, bands at 5 k-points): 63 s on 4 vCPUs (Intel Xeon).", "r²SCAN+rVV10+SOC single point with band energies (14 atoms, 16 k-points, bands at 12 k-points): 2.8 min on 16 vCPUs (Intel Xeon).", "Together these used 3.1 vCPU-hours."]}}